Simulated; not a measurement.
{"material": "P-3m1 Sc₂C(0001) on R3m GeTe(11-20)", "family": "metals on semiconductors and insulators", "design": {"substrate": "GeTe", "film": "Sc2C", "fit": 1}, "method": "One abrupt interface between two stoichiometric slabs in vacuum, at 0 K, with the film strained to the substrate. Indices are on the axes of each space group's standard setting. Each crystal was relaxed beforehand in r²SCAN+rVV10 in VASP. The learned potential PET-MAD ranked its faces and endings, and with D3 chose the arrangement, and but for magnetic metals and some other magnets set the film's thinning and inner displacements and each slab's far face, which DFT holds as they are. r²SCAN+rVV10 in our DFT code (PAW, 480 eV, dipole correction) relaxed up to 6 Å on each side of the interface, and the same atoms of each slab alone, for up to three pairs of endings. The values are those of the pair with the highest work of separation less the cost of its two cuts, which is the potential's less what the bare slabs gain in DFT. Band edges are those of the unstrained bulk crystals in HSE06, plus any spin–orbit shift, lined up by the atoms' potentials in each slab's middle, and followed to the interface along any field there. The spin–orbit shifts of GeTe are HSE06's own, on that build. They're how far the whole zone's edges move, against the mean potential, when the coupling is turned on.", "check_against_measurements": {"summary": "The barriers were compared with published measurements on 249 pairs, whatever face was measured and with a pair's two barriers related by its measured gap, and were 0.45 eV off for electrons and 0.53 for holes (root mean square), with the largest misses on wide gaps. Their differences between two substrates under one metal beat predicting none, though for electrons only narrowly without the gaps of over 5 eV, but those between two metals on one substrate didn't: they were 0.44 eV off against 0.38, though 70% of those measured at 0.2 eV or more had the right sign. The works were compared with those of 62 pairs, mostly from liquid drops on ceramics or glass and then raised by 28% (the median by which the solid metals' calculated surface energies exceed their liquids' measured surface tensions), and were 0.76 J/m² too high on average, most of all on nitrides, SiC and diamond, and their differences were worse than predicting none (1.04 against 0.54 J/m²). The dipole is unchecked. Where two metals' barriers were calculated to differ by 0.65 eV or more, the measured difference was typically a third of that, so a ranking of metals is the calculation's, and may not hold in real contacts. The 25 electron barriers that were calculated at 0.6 eV or less, with 1.5 eV or more for holes, were 0.5 eV too low on average. About a fifth of the library was added after this comparison: most of its magnets, ordered alloys and semimetals, every crystal of over 24 atoms, and those with Pr, Nd or a noble gas. Eleven electron barriers with those metals, seven of them Cr's, were then 0.77 eV off, or 0.43 without Cr on BN, which was 2.2 eV too low. Three more were stopped unfinished.", "properties": {"electron barrier": {"bar": "missed, with an error in a change of substrate of 0.63 eV, against a bar of 0.40 and 1.31 for predicting no change", "least_change_taken_as_resolved": "0.65 eV"}, "hole barrier": {"bar": "missed, with an error in a change of substrate of 0.80 eV, against a bar of 0.40 and 1.71 for predicting no change", "least_change_taken_as_resolved": "0.8 eV"}}, "failed": {"a barrier's change between two metals on one substrate": "an error of 0.44 eV, against a bar of 0.40 and 0.38 for predicting no change", "work of separation": "an error in a change of 1.04 J/m², against a bar of 0.45 and 0.54 for predicting no change"}}, "known_limit": "Against measurements of liquid metals on crystals with a gap, this method's works of separation did worse than predicting no change. They are those of ideal, clean faces, and can be many times the measured ones, above all on diamond, SiC and nitrides. Our DFT code often warns that a k-mesh, which is shifted off Γ, lacks the crystal's symmetry. For 107 bulk crystals with that warning, the HSE06 gaps were within 0.1 eV of VASP's. Its effect on the slabs is untested.", "warnings": ["Nothing tests how far the two crystals would react in time, or whether this interface could be grown. Other faces, endings or oxygen contents can give very different values."], "caution": "Some of these results are doubtful; see the notes after them.", "substrate": {"formula": "GeTe", "space_group": "R3m", "lattice_lengths_A": [4.177, 4.177, 10.751], "face": "(11-20)", "cells_in_the_ending": 1, "outer_planes_before_relaxing": "GeTe, GeTe at 2.1 Å", "on_the_relaxed_bare_face": "each element's outermost atom lies at a depth of 0.0 Å for Te and 0.2 Å for Ge", "hse06_gap_eV": 0.6, "r2scan_rvv10_gap_without_spin_orbit_coupling_eV": 0.55, "spin_orbit_coupling_included": true, "bare_ionisation_energy_eV": 4.68, "bare_electron_affinity_eV": 4.08}, "film": {"formula": "Sc2C", "space_group": "P-3m1", "lattice_lengths_A": [3.322, 3.322, 5.645], "face": "(0001)", "cells_in_the_ending": 1, "outer_planes_before_relaxing": "Sc, C at 1.2 Å, Sc at 2.5 Å", "on_the_relaxed_bare_face": "each element's outermost atom lies at a depth of 0.0 Å for Sc and 1.1 Å for C", "note": "The lattice lengths are the unstrained crystal's, and the bare levels the strained film's.", "bare_work_function_eV": null}, "fit": "11 cells of Sc₂C(0001) on 4 of GeTe(11-20), with [5-4-10] along [1-10-1], in 103.7 Å² and 187 atoms; the film is strained by +0.4% and −1.7% in the plane and +0.4% along its normal", "values": {"electron_barrier_eV": 0.07, "hole_barrier_eV": 0.54, "work_of_separation_J_per_m2": 2.33, "shortest_distance_across_A": 2.69, "interface_dipole_eV": null}, "standard_errors": {"electron_barrier_eV": 0.2, "hole_barrier_eV": 0.2, "interface_dipole_eV": null}, "definitions": {"electron_barrier_eV": "The substrate's conduction edge less the Fermi level.", "hole_barrier_eV": "The Fermi level less the substrate's valence edge.", "work_of_separation_J_per_m2": "The energy to part the interface into two relaxed slabs, with the film still strained.", "shortest_distance_across_A": "The shortest distance between an atom of the substrate and one of the film.", "interface_dipole_eV": "How far joining raises the film's levels against the substrate's, from where a common vacuum level puts them.", "standard_errors": "Rough allowances for tied endings, a field in a slab, charge in r²SCAN's bands or a semimetal's gap on the k-mesh. They aren't statistical, and leave out the method's own error."}, "search": ["the learned potential PET-MAD, with D3's dispersion, relaxed 32 placings, and has a work of separation of 2.46 J/m² for this one", "GeTe ends, before relaxing and in one cell of its face, in GeTe, GeTe at 2.1 Å", "Sc₂C ends, before relaxing and in one cell of its face, in Sc, C at 1.2 Å, Sc at 2.5 Å"], "other_endings": [], "bonding": "shortest distance across 2.69 Å (Sc–Ge, the film's atom first); contacts within 1.17 times their covalent radii and 0.7 Å of both atoms' shortest: Sc–Ge 9.6 per nm² at 2.69–3.29 Å, Sc–Te 11.6 per nm² at 2.82–3.32 Å", "structure": {"cell_A": [[8.639, 0.0, 0.0], [0.562, 12.004, 0.0], [0.0, 0.0, 50.4]], "symbols": "Ge Te Ge Te Ge Te Ge Te Ge Te Ge Te Ge Te Ge Te Ge Te Ge Te Ge Te Ge Te Ge Te Ge Te Ge Te Ge Te Ge Te Ge Te Ge Te Ge Te Ge Te Ge Te Ge Te Ge Te Ge Te Ge Te Ge Te Ge Te Ge Te Ge Te Ge Te Ge Te Ge Te Ge Te Ge Te Ge Te Ge Te Ge Te Ge Te Ge Te Ge Te Ge Te Ge Te Ge Te Sc C Sc Sc C Sc Sc C Sc Sc C Sc Sc C Sc Sc C Sc Sc C Sc Sc C Sc Sc C Sc Sc C Sc Sc C Sc Sc C Sc Sc C Sc Sc C Sc Sc C Sc Sc C Sc Sc C Sc Sc C Sc Sc C Sc Sc C Sc Sc C Sc Sc C Sc Sc C Sc Sc C Sc Sc C Sc Sc C Sc Sc C Sc Sc C Sc Sc C Sc Sc C Sc Sc C Sc Sc C Sc Sc C Sc", "substrate_atoms": 88, "positions_from_the_learned_potential_A": [[4.3, 6.07, 7.08], [4.1, 2.76, 6.81], [2.08, 2.94, 8.69], [2.08, 5.78, 8.89], [4.51, 6.08, 11.16], [4.14, 2.79, 11.08], [2.28, 2.99, 13.14], [2.13, 5.79, 13.14], [4.58, 5.99, 15.23], [4.15, 2.79, 15.23], [2.28, 2.99, 17.32], [2.13, 5.79, 17.32], [4.58, 5.99, 19.41], [4.15, 2.79, 19.41], [2.28, 2.99, 21.5], [2.13, 5.79, 21.5], [4.42, 5.98, 23.46], [4.14, 2.78, 23.68], [2.15, 2.93, 25.64], [2.1, 5.77, 25.61], [7.02, 5.98, 28.04], [4.05, 2.8, 27.82], [4.02, 0.07, 7.08], [4.39, 8.76, 6.81], [2.36, 8.94, 8.69], [2.36, 11.78, 8.89], [4.23, 0.08, 11.16], [4.42, 8.8, 11.08], [2.56, 8.99, 13.14], [2.41, 11.8, 13.14], [4.86, 11.99, 15.23], [4.43, 8.8, 15.23], [2.56, 8.99, 17.32], [2.41, 11.8, 17.32], [4.86, 11.99, 19.41], [4.43, 8.8, 19.41], [2.56, 8.99, 21.5], [2.41, 11.8, 21.5], [4.85, 11.96, 23.64], [4.52, 8.77, 23.69], [2.51, 8.88, 25.72], [2.45, 11.79, 25.73], [4.72, 0.05, 27.96], [4.35, 8.07, 27.89], [8.62, 6.07, 7.08], [8.42, 2.76, 6.81], [6.4, 2.94, 8.69], [6.4, 5.78, 8.89], [8.83, 6.08, 11.16], [8.46, 2.79, 11.08], [6.6, 2.99, 13.14], [6.45, 5.79, 13.14], [8.9, 5.99, 15.23], [8.47, 2.79, 15.23], [6.6, 2.99, 17.32], [6.45, 5.79, 17.32], [8.9, 5.99, 19.41], [8.47, 2.79, 19.41], [6.6, 2.99, 21.5], [6.45, 5.79, 21.5], [8.76, 5.9, 23.65], [8.47, 2.77, 23.65], [6.42, 2.9, 25.59], [6.46, 5.69, 25.5], [0.88, 6.24, 27.95], [8.31, 3.0, 27.85], [8.34, 0.07, 7.08], [8.71, 8.76, 6.81], [6.68, 8.94, 8.69], [6.68, 11.78, 8.89], [8.55, 0.08, 11.16], [8.74, 8.8, 11.08], [6.88, 8.99, 13.14], [6.73, 11.8, 13.14], [9.18, 11.99, 15.23], [8.75, 8.8, 15.23], [6.88, 8.99, 17.32], [6.73, 11.8, 17.32], [9.18, 11.99, 19.41], [8.75, 8.8, 19.41], [6.88, 8.99, 21.5], [6.73, 11.8, 21.5], [0.57, 11.93, 23.63], [8.75, 8.76, 23.71], [6.74, 8.9, 25.63], [6.73, 11.76, 25.77], [0.66, 0.29, 28.08], [0.54, 9.1, 27.91], [5.64, 6.33, 43.59], [5.03, 4.51, 42.41], [6.88, 4.87, 41.14], [5.66, 6.36, 38.11], [5.06, 4.54, 36.87], [6.91, 4.91, 35.63], [7.1, 6.6, 32.63], [6.49, 4.78, 31.4], [8.35, 5.09, 30.2], [8.09, 8.51, 43.59], [7.49, 6.69, 42.41], [0.7, 7.06, 41.14], [8.12, 8.54, 38.11], [7.52, 6.72, 36.87], [0.73, 7.09, 35.63], [0.91, 8.78, 32.63], [8.96, 6.99, 31.38], [2.19, 7.41, 30.11], [2.55, 7.42, 43.59], [1.94, 5.6, 42.41], [3.79, 5.97, 41.14], [2.57, 7.45, 38.11], [1.97, 5.63, 36.87], [3.82, 6.0, 35.63], [3.99, 7.7, 32.62], [3.39, 5.9, 31.3], [5.26, 6.29, 30.14], [7.46, 11.78, 43.59], [6.86, 9.96, 42.41], [8.71, 10.33, 41.14], [7.49, 11.82, 38.11], [6.88, 10.0, 36.87], [8.74, 10.36, 35.63], [8.33, 0.05, 32.69], [8.3, 10.24, 31.41], [1.53, 10.64, 30.24], [1.91, 10.69, 43.59], [1.31, 8.87, 42.41], [3.16, 9.24, 41.14], [1.94, 10.73, 38.11], [1.33, 8.91, 36.87], [3.19, 9.27, 35.63], [3.4, 10.98, 32.69], [2.79, 9.18, 31.4], [4.64, 9.6, 30.22], [5.0, 9.6, 43.59], [4.4, 7.78, 42.41], [6.25, 8.15, 41.14], [5.03, 9.64, 38.11], [4.43, 7.82, 36.87], [6.28, 8.18, 35.63], [6.46, 9.9, 32.64], [5.84, 8.07, 31.42], [7.69, 8.39, 30.2], [6.27, 3.05, 43.59], [5.66, 1.23, 42.41], [7.52, 1.6, 41.14], [6.3, 3.09, 38.11], [5.69, 1.27, 36.87], [7.54, 1.63, 35.63], [7.71, 3.34, 32.65], [7.12, 1.52, 31.39], [0.38, 1.85, 30.31], [0.72, 1.96, 43.59], [0.11, 0.14, 42.41], [1.97, 0.51, 41.14], [0.75, 2.0, 38.11], [0.14, 0.18, 36.87], [1.99, 0.54, 35.63], [2.22, 2.28, 32.68], [1.59, 0.43, 31.57], [3.38, 0.82, 30.18], [3.81, 0.87, 43.59], [3.77, 11.06, 42.41], [5.62, 11.42, 41.14], [3.84, 0.9, 38.11], [3.79, 11.09, 36.87], [5.64, 11.45, 35.63], [5.26, 1.2, 32.62], [5.25, 11.38, 31.43], [7.11, 11.73, 30.18], [8.73, 5.24, 43.59], [8.12, 3.42, 42.41], [1.34, 3.78, 41.14], [8.75, 5.27, 38.11], [8.15, 3.45, 36.87], [1.36, 3.81, 35.63], [1.56, 5.56, 32.61], [0.98, 3.71, 31.45], [2.77, 4.07, 30.16], [3.18, 4.15, 43.59], [2.57, 2.33, 42.41], [4.43, 2.69, 41.14], [3.21, 4.18, 38.11], [2.6, 2.36, 36.87], [4.45, 2.72, 35.63], [4.62, 4.45, 32.58], [4.04, 2.64, 31.38], [5.92, 2.97, 30.12]], "relaxed_positions_A": [[4.3, 6.07, 7.08], [4.1, 2.76, 6.81], [2.08, 2.94, 8.69], [2.08, 5.78, 8.89], [4.51, 6.08, 11.16], [4.14, 2.79, 11.08], [2.28, 2.99, 13.14], [2.13, 5.79, 13.14], [4.58, 5.99, 15.23], [4.15, 2.79, 15.23], [2.28, 2.99, 17.32], [2.13, 5.79, 17.32], [4.58, 5.99, 19.41], [4.15, 2.79, 19.41], [2.28, 2.99, 21.5], [2.13, 5.79, 21.5], [4.44, 6.03, 23.46], [4.15, 2.78, 23.61], [2.17, 2.93, 25.6], [2.08, 5.77, 25.61], [7.03, 6.01, 28.05], [4.06, 2.79, 27.77], [4.02, 0.07, 7.08], [4.39, 8.76, 6.81], [2.36, 8.94, 8.69], [2.36, 11.78, 8.89], [4.23, 0.08, 11.16], [4.42, 8.8, 11.08], [2.56, 8.99, 13.14], [2.41, 11.8, 13.14], [4.86, 11.99, 15.23], [4.43, 8.8, 15.23], [2.56, 8.99, 17.32], [2.41, 11.8, 17.32], [4.86, 11.99, 19.41], [4.43, 8.8, 19.41], [2.56, 8.99, 21.5], [2.41, 11.8, 21.5], [4.87, 11.97, 23.6], [4.51, 8.8, 23.65], [2.54, 8.9, 25.75], [2.48, 11.82, 25.73], [4.69, 0.05, 27.92], [4.35, 8.11, 27.83], [8.62, 6.07, 7.08], [8.42, 2.76, 6.81], [6.4, 2.94, 8.69], [6.4, 5.78, 8.89], [8.83, 6.08, 11.16], [8.46, 2.79, 11.08], [6.6, 2.99, 13.14], [6.45, 5.79, 13.14], [8.9, 5.99, 15.23], [8.47, 2.79, 15.23], [6.6, 2.99, 17.32], [6.45, 5.79, 17.32], [8.9, 5.99, 19.41], [8.47, 2.79, 19.41], [6.6, 2.99, 21.5], [6.45, 5.79, 21.5], [8.77, 5.95, 23.63], [8.48, 2.77, 23.58], [6.49, 2.95, 25.57], [6.48, 5.73, 25.51], [0.88, 6.29, 27.94], [8.3, 3.03, 27.84], [8.34, 0.07, 7.08], [8.71, 8.76, 6.81], [6.68, 8.94, 8.69], [6.68, 11.78, 8.89], [8.55, 0.08, 11.16], [8.74, 8.8, 11.08], [6.88, 8.99, 13.14], [6.73, 11.8, 13.14], [9.18, 11.99, 15.23], [8.75, 8.8, 15.23], [6.88, 8.99, 17.32], [6.73, 11.8, 17.32], [9.18, 11.99, 19.41], [8.75, 8.8, 19.41], [6.88, 8.99, 21.5], [6.73, 11.8, 21.5], [0.57, 11.95, 23.65], [8.73, 8.8, 23.65], [6.78, 8.95, 25.66], [6.76, 11.79, 25.74], [0.86, 0.28, 28.13], [0.52, 9.15, 27.87], [5.28, 6.23, 43.61], [4.67, 4.41, 42.43], [6.52, 4.78, 41.16], [5.3, 6.26, 38.13], [4.7, 4.44, 36.89], [6.55, 4.81, 35.65], [7.1, 6.59, 32.63], [6.49, 4.77, 31.38], [8.36, 5.09, 30.2], [7.73, 8.41, 43.61], [7.13, 6.59, 42.43], [0.34, 6.96, 41.16], [7.76, 8.45, 38.13], [7.16, 6.63, 36.89], [0.37, 6.99, 35.65], [0.92, 8.78, 32.65], [8.96, 6.98, 31.38], [2.18, 7.39, 30.13], [2.19, 7.32, 43.61], [1.58, 5.5, 42.43], [3.43, 5.87, 41.16], [2.21, 7.36, 38.13], [1.61, 5.54, 36.89], [3.46, 5.9, 35.65], [4.0, 7.69, 32.63], [3.39, 5.88, 31.29], [5.27, 6.27, 30.16], [7.1, 11.69, 43.61], [6.5, 9.87, 42.43], [8.35, 10.23, 41.16], [7.13, 11.72, 38.13], [6.52, 9.9, 36.89], [8.37, 10.27, 35.65], [8.35, 0.04, 32.68], [8.29, 10.23, 31.4], [1.52, 10.61, 30.26], [1.55, 10.6, 43.61], [0.95, 8.78, 42.43], [2.8, 9.14, 41.16], [1.58, 10.63, 38.13], [0.97, 8.81, 36.89], [2.83, 9.17, 35.65], [3.4, 10.98, 32.68], [2.79, 9.17, 31.39], [4.62, 9.57, 30.24], [4.64, 9.51, 43.61], [4.04, 7.69, 42.43], [5.89, 8.05, 41.16], [4.67, 9.54, 38.13], [4.06, 7.72, 36.89], [5.92, 8.08, 35.65], [6.46, 9.89, 32.65], [5.84, 8.07, 31.38], [7.7, 8.37, 30.21], [5.91, 2.96, 43.61], [5.3, 1.14, 42.43], [7.16, 1.5, 41.16], [5.94, 2.99, 38.13], [5.33, 1.17, 36.89], [7.18, 1.54, 35.65], [7.72, 3.33, 32.66], [7.11, 1.52, 31.38], [0.36, 1.84, 30.29], [0.36, 1.87, 43.61], [-0.25, 0.05, 42.43], [1.61, 0.41, 41.16], [0.39, 1.9, 38.13], [-0.22, 0.08, 36.89], [1.63, 0.44, 35.65], [2.21, 2.25, 32.68], [1.58, 0.41, 31.52], [3.39, 0.8, 30.17], [3.45, 0.78, 43.61], [3.41, 10.96, 42.43], [5.26, 11.33, 41.16], [3.48, 0.81, 38.13], [3.43, 10.99, 36.89], [5.28, 11.36, 35.65], [5.27, 1.18, 32.63], [5.25, 11.36, 31.41], [7.11, 11.72, 30.19], [8.37, 5.14, 43.61], [7.76, 3.32, 42.43], [0.98, 3.69, 41.16], [8.39, 5.17, 38.13], [7.79, 3.35, 36.89], [1.0, 3.72, 35.65], [1.56, 5.53, 32.62], [0.97, 3.68, 31.42], [2.77, 4.05, 30.17], [2.82, 4.05, 43.61], [2.21, 2.23, 42.43], [4.07, 2.6, 41.16], [2.84, 4.08, 38.13], [2.24, 2.26, 36.89], [4.09, 2.63, 35.65], [4.63, 4.43, 32.59], [4.03, 2.62, 31.36], [5.91, 2.97, 30.13]], "largest_force_eV_per_A": 0.051}, "notes_on_the_results": {"warnings": ["The Fermi level has reached r²SCAN's own conduction band, whose carriers hold it back, so the barriers are less sure. The edges are read just behind the relaxed atoms.", "The joined cell has rearranged, moving an atom of Ge in GeTe by 2.5 Å and an atom of Sc in Sc₂C by 1.9 Å, and another search could end elsewhere.", "Alone, the slab of Sc₂C has rearranged, moving an atom of Sc by 1.7 Å, much as in the joined cell. Its bare levels are that slab's, and the work is measured against it.", "The comparison with measurements had no search of the whole zone, and took every spin–orbit shift from r²SCAN, so it doesn't test how the edges of GeTe are found here."], "why_null": "Values of bare_work_function_eV and interface_dipole_eV that aren't known to be sound are left out."}, "run_times": ["structure search with the learned potential PET-MAD and D3 (187 atoms): 313 s on 16 vCPUs (AMD EPYC).", "r²SCAN+rVV10 potentials and edges of a bulk crystal in our DFT code (2 atoms): 11 s on 16 vCPUs (AMD EPYC).", "HSE06 band edges of a bulk crystal in our DFT code (2 atoms): 11 s on 16 vCPUs (AMD EPYC).", "r²SCAN+rVV10 relaxation of a slab in our DFT code, 2 runs (88 to 187 atoms): 142 to 1,476 s each on 16 vCPUs (AMD EPYC).", "r²SCAN+rVV10 single point of a slab in our DFT code (187 atoms): 477 s on 60 vCPUs (Intel Xeon).", "r²SCAN+rVV10 single point of a slab in our DFT code (88 atoms): 201 s on 16 vCPUs (Intel Xeon).", "r²SCAN+rVV10 relaxation of a slab in our DFT code (99 atoms): 288 s on 16 vCPUs (AMD EPYC).", "r²SCAN+rVV10 single point of a slab in our DFT code (99 atoms): 375 s on 16 vCPUs (AMD EPYC).", "HSE06 band edges of GeTe, at listed points and over the zone, in our DFT code (2 atoms): 11 s on 16 vCPUs (AMD EPYC).", "HSE06 band edges of GeTe over the zone, without and with spin–orbit coupling, each started from r²SCAN, in our DFT code (2 atoms): 110 s on 16 vCPUs (Intel Xeon)."]}